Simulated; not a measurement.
{"formula": "Tl2BeBr4", "space_group": "P2_1/m", "property": "orbital make-up of the electronic states", "method": {"name": "r²SCAN+rVV10, with Löwdin's projections of the states", "program": "our DFT code", "known_error": "In our tests on 61 crystals, our DFT code and VASP agreed within 0.05 eV on a centre and 1 point on a share nine times in ten, but another choice of orbitals often changes a share by 10 to 60% of itself, and typically moves a centre by 0.1 eV, or by 0.3 for an early metal's d and 0.7 for a metal's p."}, "notes": ["Our DFT code projects the states on free atoms' orbitals, made orthogonal by Löwdin's method, and our own script averages over energy, so counts and shares are approximate.", "A shell's centre is the mean energy of the middle 80% of its filled states, over all its element's atoms, and its marks are the means around their 10% and 90% points. Its count includes its share of the bonds, so a formally empty shell has one too.", "Energies are from the valence-band top, and states are counted down to −17 eV. A shell may have gaps between its marks, so its centre is a mean and needn't be a level. Weight in a distant band can pull a mark far out, and the centre too.", "The shares of the highest filled and the lowest empty state are means over any states that are degenerate with them. Those within 0.3 eV can differ, since a flatter band nearby can outweigh that state.", "The rest of the states lies in shells that aren't named, such as most elements' outer s, or in no orbital, as between the atoms.", "These states are calculated without spin–orbit coupling, which would split Br 4p and Tl 6p.", "The remaining notes are on the crystal's structure and ground state.", "Without spin–orbit coupling, the gap in r²SCAN+rVV10 of a halide of Tl or Pb is typically about 10% too narrow.", "With spin–orbit coupling a gap in r²SCAN+rVV10 is usually too narrow, so it needn't be nearer the real one than the gap without."], "values": {"filled_shells": {"Tl 6s": {"electrons_per_atom": 1.9, "centre_eV": -3.32, "lower_mark_eV": -4.7, "upper_mark_eV": -0.5}, "Tl 6p": {"electrons_per_atom": 0.8, "centre_eV": null, "lower_mark_eV": null, "upper_mark_eV": -1.0}, "Br 4p": {"electrons_per_atom": 5.3, "centre_eV": -1.73, "lower_mark_eV": -3.9, "upper_mark_eV": -0.6}}, "shares_within_0.3_eV_of_the_valence_band_top_percent": {"Br 4p": 70, "Tl 6s": 28, "Tl 6p": 1, "the rest": 1}, "shares_within_0.3_eV_of_the_conduction_band_bottom_percent": {"Tl 6p": 81, "Br 4p": 4, "the rest": 14}, "shares_of_the_highest_filled_state_percent": {"Br 4p": 68, "Tl 6s": 31, "Tl 6p": 1, "the rest": 1}, "shares_of_the_lowest_empty_state_percent": {"Tl 6p": 84, "Br 4p": 3, "the rest": 14}}, "structure": {"cell": {"a": 6.712, "b": 7.054, "c": 9.334, "beta": 109.79}, "sites": [["Tl", "2e", 0.198, 0.25, 0.0308], ["Tl", "2e", 0.3166, 0.25, 0.5953], ["Be", "2e", 0.8187, 0.25, 0.2253], ["Br", "2e", 0.591, 0.25, 0.3455], ["Br", "2e", 0.6592, 0.25, 0.9749], ["Br", "4f", 0.0247, 0.0027, 0.2901]], "relaxed_in": "r²SCAN+rVV10", "starting_structure": "a guess, made by putting other elements into another crystal's structure, and relaxing or resizing it with learned potentials"}, "ground_state": {"method": "r²SCAN+rVV10", "program": "our DFT code", "energy_above_hull_meV_per_atom": 0, "magnetic_order": "none"}, "notes_on_the_results": {"notes": ["Part of Tl 6p lies far down, among the s bands, which pull its lower mark down to −14.2 eV, and can pull its centre too, which comes out at −3.78 eV, so neither is given as a value.", "The remaining notes are on the crystal's structure and ground state.", "An estimate puts this formula's other structure higher. It rests on a stored DFT result in our DFT code's r²SCAN, shifted by a fit to the scale of our DFT code's r²SCAN+rVV10. Only the shift depends on a structure that a learned potential relaxed."]}, "run_times": {"this_property": ["Our DFT code, r²SCAN+rVV10 single point with density of states (14 atoms, 48 k-points, 504-point k-mesh for the density of states): 25 s on 16 vCPUs (AMD EPYC)."]}}